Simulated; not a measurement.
{"formula": "Mn3Ge", "space_group": "Pmmn", "property": "plasma frequency and Fermi velocity", "method": {"name": "r²SCAN", "program": "The DFT code and BoltzTraP2 26.3.1", "known_error": "In our tests on 28 metals, its plasma frequencies missed the measured ones by 13% in the median and were mostly too high, most of all in the magnets Fe and FeSn, at 1.7 and 2.6 times the measured."}, "notes": ["BoltzTraP2 interpolated the bands from 305 irreducible k-points. The sums over the Fermi surface are at 300 K, without spin–orbit coupling. The plasma frequency is Drude's, unscreened. All electrons are taken to have one mean free path λ, which isn't calculated. Correlations that make electrons heavier are left out.", "These are the figures of the magnetic order that is given, and can change much with that order.", "The remaining notes are on the crystal's structure and ground state.", "r²SCAN can give a metal moments that are too large, or that the real one lacks, and can choose the wrong order.", "r²SCAN's large moments on Mn made several metals' volumes over 5% too large in our tests."], "caution": "The crystal's structure or ground state is in some doubt; see the notes after the results.", "structure": {"origin_choice": 2, "cell": {"a": 4.453, "b": 5.31, "c": 4.614}, "sites": [["Mn", "2a", 0.25, 0.25, 0.174], ["Mn", "4e", 0.25, 0.5011, 0.6777], ["Ge", "2b", 0.25, 0.75, 0.186]], "relaxed_in": "r²SCAN", "starting_structure": "a guess, made by putting other elements into a known structure and scaling its cell"}, "values": {"plasma_frequency_eV": 3.17, "rms_fermi_velocity_1e5_m_per_s": 3.15, "resistivity_times_mean_free_path_1e-16_ohm_m2": 16.5, "lowest_plasma_frequency_eV": 2.63, "highest_plasma_frequency_eV": 3.53, "resistivity_times_mean_free_path_along_best_axis_1e-16_ohm_m2": 13.3, "resistivity_times_mean_free_path_along_worst_axis_1e-16_ohm_m2": 23.6, "spin_polarisation_of_current_percent": -26}, "ground_state": {"method": "r²SCAN", "program": "dft", "energy_above_hull_meV_per_atom": 24, "magnetic_order": "ferrimagnetic"}, "notes_on_the_results": {"notes": ["The plasma frequency is 3.53 eV along b, 3.27 along a and 2.63 along c, with a root mean square of 3.17.", "The resistivity times λ is 13.3 × 10⁻¹⁶ Ω m² along b, 15.7 along a and 23.6 along c, with a harmonic mean of 16.5.", "The mean plasma frequency is 1.92 eV for the majority spin and 2.52 eV for the minority spin, which add in squares. In these sums the two spins have 0.23 and 0.30 states per eV and atom, with root-mean-square velocities of 2.92 and 3.31 × 10⁵ m/s. With one relaxation time, the current's spin polarisation is 26%, in favour of the minority spin.", "The remaining notes are on the crystal's structure and ground state.", "Another structure of this formula, one from our own calculations in space group I4/mmm, lies 17 meV per atom below the crystal."]}, "run_times": {"this_property": ["r²SCAN single point with band energies, 3 runs (8 atoms, 784 k-points, spin-polarised): from 14 s (bands at 128 k-points) to 25 s (bands at 320 k-points) on 16 vCPUs (AMD EPYC), summing to 60 s.", "BoltzTraP2, band interpolation and Boltzmann transport, 2 runs (8 atoms, 13 bands): 7 s (128 irreducible k-points) and 8 s (305 irreducible k-points) on 4 vCPUs (AMD EPYC).", "Together these used 17 vCPU-minutes."]}}